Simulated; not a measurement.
{"property": "nucleation of a metal on a surface: a small cluster, flat against heaped", "metal": "In", "atoms": 6, "substrate": "Ir(111)", "series": ["In clusters on Ir(111), by the number of atoms", "Clusters of 6 atoms on Ir(111), by the metal", "Clusters of 6 In atoms, by the substrate"], "slab": "The slab was cut from the bulk crystal, and its lowest 32 atoms are held. Its cell has 64 atoms.", "method": "Plane-wave PAW DFT, with a dipole correction, a 3×3 k-mesh and 0.15 eV of Gaussian smearing, from which the energies are extrapolated to none. r²SCAN+rVV10 (cutoff 570 eV) chose the structures. RPBE (420 eV) and PBEsol (420 eV) relaxed those again wherever they give a value, with no wider search. Each of these has its own lattice constant. In the DFT code each final energy had a search for lower electronic states with collinear spins, which doesn't try every magnetic order. There is no spin–orbit, zero-point or thermal term, and no vibrations were calculated. The free atom is in each method's lowest state, which needn't be the real atom's.", "search": "The learned potentials PET-MAD-S v1.6.0 and PET-OMat-S v1.0.0 (with D3) relaxed 200 random, grown and altered starts, and any that split or came within 4.3 Å of its periodic image was dropped. r²SCAN+rVV10 at 450 eV on a 2×2 k-mesh shifted off Γ began to relax 15 of their low structures, and went on with 8, of which 4 had the full settings. A potential also chose some of the relaxations' steps, but every structure here ends on DFT's own forces (at most 0.06 eV/Å, or 0.08 in the other relaxed methods).", "definitions": "A cluster is heaped if an atom sits on top of others, or stands over 1.2 Å above one and clearly further from the slab, so an upright one counts. Any other is called flat, and can be tilted, puckered or even three-dimensional. Either may be a saddle. One under which a bond of the slab has parted counts apart, as reacted. Reactions, alloying and defects weren't searched for. But for their difference, the energies are of the lower of flat and heaped, and a positive binding is a gain.", "known_errors": "This method missed our own marks against measurements. In r²SCAN+rVV10, dimers' binding on metals had a median error of 47% (0.09 eV; always guessing the measured median gives 34%), too strong in 6 of 14, with the right sign in 10 of 11 changes over 0.1 eV. Lone atoms' binding, nearly all on metals, had a median error of 26% (0.53 eV; always guessing the measured median gives 15%), too strong in 21 of 26, with the right sign in 48 of 62 changes over 0.1 eV. Whether the flat cluster of six is the lower gave the observed wetting in 50 of 59 pairs, and wrongly said 'wets' in 9 and 'does not wet' in 0, while guessing that metals alone are wetted gets 50. No nitride, silica or passivated face was among these. A search of twice the effort from another seed, on 25 random pairs of this sort, ended over 0.1 eV lower for 8 of 129 structures and as much higher for 1 (by at most 1.2 eV, or 11% of that one's binding against free atoms). It found 6 forms that the first hadn't, and missed 3. With a denser mesh (and a metal one layer thicker) or a wider sheet, the binding per atom of 12 clusters of four against free atoms moved by at most 0.09 eV (2%). Heaped less flat moved by at most 0.11 eV (10% of its mean size), but for one case whose new search missed the lowest heap, by 2.0 eV.", "doubts": ["Some of these results are doubtful; see the notes after them."], "energies_eV": {"heaped less flat, for the whole cluster (positive if flat is lower)": {"r²SCAN+rVV10": 1.13, "RPBE": 0.69, "PBEsol": 1.04}, "binding per atom, against lone adatoms": {"r²SCAN+rVV10": 0.1, "RPBE": -0.02, "PBEsol": 0.1}, "binding of the last atom, against a lone adatom": {"r²SCAN+rVV10": 0.15, "RPBE": -0.06, "PBEsol": 0.17}, "binding per atom, against free atoms": {"r²SCAN+rVV10": 3.77, "RPBE": 2.79, "PBEsol": 3.69}, "binding against two clusters, of 4 and 2 atoms": {"r²SCAN+rVV10": 0.22, "RPBE": -0.08, "PBEsol": 0.21}, "binding against two clusters, of 3 and 3 atoms": {"r²SCAN+rVV10": 0.2, "RPBE": -0.12, "PBEsol": 0.11}}, "agreement_on_the_sign": {"heaped less flat, for the whole cluster (positive if flat is lower)": "all 3 methods agree", "binding per atom, against lone adatoms": "too close to tell, as a value is within 0.04 eV of zero"}, "structures_in_r²SCAN+rVV10": {"surface_cell_ang": [[10.84, 0.0], [5.42, 9.39]], "flat": {"shape": "planar", "raised_atoms": 0, "distances_between_neighbours_ang": [2.99, 2.99, 3.0, 3.0, 3.22, 3.22, 3.23], "each_atom's_nearest_in_the_slab_ang": ["Ir 2.68, Ir 2.84, Ir 2.93", "Ir 2.68, Ir 2.84, Ir 2.93", "Ir 2.68, Ir 2.85, Ir 2.93", "Ir 2.68, Ir 2.85, Ir 2.93", "Ir 2.79, Ir 2.79, Ir 2.86", "Ir 2.80, Ir 2.80, Ir 2.83"], "heights_over_the_clean_slab's_highest_atom_but_H_ang": [2.36, 2.36, 2.36, 2.36, 2.38, 2.38], "largest_move_of_a_slab_atom_but_H_ang": 0.06, "bader_charge_e": 2.45, "atoms'_Hirshfeld_moments_muB": [0.0, 0.0, 0.0, 0.0, 0.0, 0.0], "moment_of_the_cell_muB": 0.0, "work_function_eV": 4.58, "binding_within_the_cluster_lifted_off_and_frozen_eV": 8.5, "binding_of_that_frozen_cluster_to_the_slab_eV": 14.09, "distance_to_its_periodic_image_ang": 4.9, "atoms_from_its_middle_ang": ["In -2.90 -1.78 -0.01", "In 0.09 3.40 -0.01", "In -0.11 -3.40 0.00", "In 2.89 1.79 0.00", "In 1.42 -0.82 0.02", "In -1.38 0.80 0.01"], "nearest_slab_atoms_ang": ["Ir 0.00 -4.72 -2.33", "Ir 4.09 2.36 -2.33", "Ir -0.02 4.73 -2.33", "Ir -4.11 -2.35 -2.33", "Ir 1.37 -2.36 -2.31", "Ir 2.73 -0.01 -2.31", "Ir -1.38 2.37 -2.31", "Ir -2.74 0.02 -2.31", "Ir -0.01 0.00 -2.33", "Ir 1.35 2.37 -2.33", "Ir -1.38 -2.35 -2.33"]}, "heaped": {"shape": "three-dimensional", "raised_atoms": 1, "distances_between_neighbours_ang": [3.11, 3.12, 3.14, 3.17, 3.18, 3.18, 3.18, 3.27, 3.34], "each_atom's_nearest_in_the_slab_ang": ["Ir 2.72, Ir 2.82, Ir 2.85", "Ir 2.66, Ir 2.84, Ir 2.88", "Ir 2.67, Ir 2.85, Ir 2.85", "Ir 2.76, Ir 2.77, Ir 2.86", "Ir 2.66, Ir 2.82, Ir 2.89", "Ir 4.69"], "heights_over_the_clean_slab's_highest_atom_but_H_ang": [2.35, 2.33, 2.33, 2.33, 2.33, 4.54], "largest_move_of_a_slab_atom_but_H_ang": 0.06, "bader_charge_e": 2.23, "atoms'_Hirshfeld_moments_muB": [0.0, 0.0, 0.0, 0.0, 0.0, 0.0], "moment_of_the_cell_muB": 0.0, "work_function_eV": 4.44, "binding_within_the_cluster_lifted_off_and_frozen_eV": 8.15, "binding_of_that_frozen_cluster_to_the_slab_eV": 13.31, "distance_to_its_periodic_image_ang": 4.5, "atoms_from_its_middle_ang": ["In -0.84 -1.11 -0.35", "In 2.25 2.22 -0.37", "In -0.92 2.16 -0.37", "In -3.51 -2.71 -0.37", "In 2.28 -1.13 -0.37", "In 0.74 0.58 1.83"], "nearest_slab_atoms_ang": ["Ir 3.42 2.85 -2.67", "Ir 3.40 -1.89 -2.66", "Ir -2.08 2.86 -2.67", "Ir -2.04 -1.87 -2.67", "Ir -3.40 -4.23 -2.67", "Ir -4.78 -1.84 -2.67", "Ir -0.70 0.49 -2.67", "Ir 2.03 0.49 -2.67", "Ir 0.66 2.85 -2.64", "Ir 0.67 -1.88 -2.65"]}}, "lone_adatom": {"binding_against_the_free_atom_eV": {"r²SCAN+rVV10": 3.67, "RPBE": 2.82, "PBEsol": 3.59}, "in_r²SCAN+rVV10": {"each_atom's_nearest_in_the_slab_ang": ["Ir 2.78, Ir 2.78, Ir 2.78"], "heights_over_the_clean_slab's_highest_atom_but_H_ang": [2.28], "largest_move_of_a_slab_atom_but_H_ang": 0.06, "bader_charge_e": 0.57, "atoms'_Hirshfeld_moments_muB": [0.0], "moment_of_the_cell_muB": 0.0, "work_function_eV": 5.09}}, "free_atom's_unpaired_electrons": {"r²SCAN+rVV10": 1.0, "RPBE": 1.0, "PBEsol": 1.0}, "clean_slab_in_r²SCAN+rVV10": {"work_function_eV": 5.57}, "other_runs": "Those of the lone adatom, the clean slab and the other references are in this pair's record of two atoms, and each smaller cluster's in its own.", "notes_on_the_results": {"doubts": ["With 4 and 6 In a learned potential gave a lower structure that came too near its periodic image, such as an endless chain, so a larger cell may hold a lower and longer shape."]}, "run_times": ["search for a cluster's structures on the learned potential PET-MAD-S v1.6.0 (70 atoms): 580 s on 8 vCPUs (AMD EPYC).", "search for a cluster's structures on the learned potential PET-OMat-S v1.0.0 (70 atoms): 311 s on 8 vCPUs (AMD EPYC).", "r²SCAN+rVV10 points of a first look at a cluster (first steps chosen on PET-MAD-S v1.6.0, corrected to them), in the DFT code, 9 runs (70 atoms): 17 to 18 s each on one H100.", "r²SCAN+rVV10 points of a first look at a cluster (first steps chosen on PET-OMat-S v1.0.0, corrected to them), in the DFT code, 6 runs (70 atoms): 15 to 17 s each on one H100.", "r²SCAN+rVV10 points that relax a cluster, with the search for lower states (first steps chosen on PET-OMat-S v1.0.0, corrected to them), in the DFT code (70 atoms): 48 s on one H100.", "r²SCAN+rVV10 points that relax a cluster, with the search for lower states (first steps chosen on PET-MAD-S v1.6.0, corrected to them), in the DFT code, 3 runs (70 atoms): 48 to 49 s each on one H100.", "RPBE points that relax a cluster, with the search for lower states (first steps chosen on PET-OMat-S v1.0.0, corrected to them), in the DFT code (70 atoms): 26 s on one H100.", "PBEsol points that relax a cluster, with the search for lower states (first steps chosen on PET-OMat-S v1.0.0, corrected to them), in the DFT code (70 atoms): 24 s on one H100.", "r²SCAN+rVV10 single points of a cluster lifted off its slab, with the search for lower states, in the DFT code, 2 runs (6 atoms): 14 to 19 s each on one H100.", "RPBE points that relax a cluster, with the search for lower states (first steps chosen on PET-MAD-S v1.6.0, corrected to them), in the DFT code (70 atoms): 30 s on one H100.", "PBEsol points that relax a cluster, with the search for lower states (first steps chosen on PET-MAD-S v1.6.0, corrected to them), in the DFT code (70 atoms): 26 s on one H100."]}